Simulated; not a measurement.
{"series": "Adsorption of NHx on amorphous HfO₂ with 6.7 OH per nm²", "what_changes": "the number of H", "about": "These values are gathered from the members' own records, and the series may have further members that aren't given here. A pair of members is compared in the methods that have both. The methods disagree on it if two put it in opposite orders, each by more than any stated margin, and it's otherwise too close to tell if one is within that margin. Signs are counted likewise. A percentage is null where the mean size is within the margin. Agreement between methods doesn't show that they're right.", "quantities": [{"quantity": "adsorption energy, in eV", "methods_and_checks": ["Plane-wave PAW DFT, with one adsorbate in a periodic slab's cell. A learned potential proposed the poses, r²SCAN+rVV10 relaxed the best, and the other functionals took its lowest structure, which they relaxed again on metals and left as it was elsewhere, so another form may be lower in them. Each value is for the lowest structure found in which the adsorbate stays whole, counted from the clean slab and the free adsorbate, and is negative for binding. A member that reacted in every start, or in effect in its lowest structure, is missing. Reactions weren't searched for and no barrier was calculated, so a member with no remark on a lower product may be only metastable too. Members can also differ in their cell, as each one's coverage shows, and unlike surfaces in their slab's thickness and in how fully they're ended."], "members": [{"member": "N", "note": "0.8 per nm²; N bonded to the surface's Hf at 2.19 Å, with 1 Hf–O bond of the slab opened, reaching below the outermost atoms; its class is unchecked against measurements", "r²SCAN+rVV10": -1.67, "rev-vdW-DF2": -1.94, "RPBE-D3": -1.67, "HSE06-D3": -1.7, "ωB97M-V": -1.45}, {"member": "NH", "note": "0.8 per nm²; N bonded to the surface's Hf at 2.21 Å, with 1 Hf–O bond of the slab opened, reaching below the outermost atoms; its class is unchecked against measurements", "r²SCAN+rVV10": -2.16, "rev-vdW-DF2": -2.33, "RPBE-D3": -1.99, "HSE06-D3": -2.21, "ωB97M-V": -2.15}, {"member": "NH2", "note": "0.8 per nm²; N bonded to the surface's Hf at 2.35 Å, reaching below the outermost atoms; the search also met a lower product of a reaction, at -1.15 eV in r²SCAN+rVV10; its class is unchecked against measurements", "r²SCAN+rVV10": -0.99, "rev-vdW-DF2": -0.96, "RPBE-D3": -0.85, "HSE06-D3": -0.87, "ωB97M-V": -0.91}, {"member": "NH3", "note": "0.8 per nm²; N bonded to the surface's Hf at 2.42 Å, reaching below the outermost atoms; its class is unchecked against measurements", "r²SCAN+rVV10": -1.06, "rev-vdW-DF2": -0.93, "RPBE-D3": -0.9, "HSE06-D3": -1.03, "ωB97M-V": -1.07}], "agreement": {"margin": 0.05, "all methods": {"on_each_member's_sign": {"agree": 4, "disagree": 0}, "on_each_pair's_order": {"agree": 5, "disagree": 0, "too_close_to_tell": 1}}, "rev-vdW-DF2 against r²SCAN+rVV10": {"on_each_member's_sign": {"agree": 4, "disagree": 0}, "on_each_pair's_order": {"agree": 5, "disagree": 0, "too_close_to_tell": 1}, "mean_difference": -0.07, "mean_absolute_difference_as_percent_of_the_mean_size": 10.2, "mean_absolute_difference_in_changes_between_members_as_percent_of_their_mean_size": 34.0}, "RPBE-D3 against r²SCAN+rVV10": {"on_each_member's_sign": {"agree": 4, "disagree": 0}, "on_each_pair's_order": {"agree": 5, "disagree": 0, "too_close_to_tell": 1}, "mean_difference": 0.118, "mean_absolute_difference_as_percent_of_the_mean_size": 8.0, "mean_absolute_difference_in_changes_between_members_as_percent_of_their_mean_size": 12.9}, "HSE06-D3 against r²SCAN+rVV10": {"on_each_member's_sign": {"agree": 4, "disagree": 0}, "on_each_pair's_order": {"agree": 6, "disagree": 0}, "mean_difference": 0.0175, "mean_absolute_difference_as_percent_of_the_mean_size": 3.9, "mean_absolute_difference_in_changes_between_members_as_percent_of_their_mean_size": 13.8}, "ωB97M-V against r²SCAN+rVV10": {"on_each_member's_sign": {"agree": 4, "disagree": 0}, "on_each_pair's_order": {"agree": 6, "disagree": 0}, "mean_difference": 0.075, "mean_absolute_difference_as_percent_of_the_mean_size": 5.4, "mean_absolute_difference_in_changes_between_members_as_percent_of_their_mean_size": 18.4}}}]}